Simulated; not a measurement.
{"property": "nucleation of a metal on a surface: a small cluster, flat against heaped", "metal": "Cu", "atoms": 5, "substrate": "bare IrO₂(110)", "series": ["Cu clusters on bare IrO₂(110), by the number of atoms", "Clusters of 5 atoms on bare IrO₂(110), by the metal", "Clusters of 5 Cu atoms, by the substrate"], "slab": "The slab was cut from the bulk crystal, with 3 trilayers. The lowest is held at the bulk's places. Its cell has 108 atoms. This thin slab shears by about 0.2 Å across its rows, which a thick one may not.", "method": "Plane-wave PAW DFT, with a dipole correction, a 3×3 k-mesh and 0.15 eV of Gaussian smearing, from which the energies are extrapolated to none. r²SCAN+rVV10 (cutoff 570 eV) chose the structures. RPBE (510 eV) and PBEsol (510 eV) relaxed those again wherever they give a value, with no wider search. All are on r²SCAN+rVV10's lattice. In the DFT code each final energy had a search for lower electronic states with collinear spins, which doesn't try every magnetic order. There is no spin–orbit, zero-point or thermal term, and no vibrations were calculated. The free atom is in each method's lowest state, which needn't be the real atom's.", "search": "The learned potentials PET-MAD-S v1.6.0 and PET-OMat-S v1.0.0 (with D3) and a third one relaxed 470 random, grown and altered starts, and any that split or came within 4.3 Å of its periodic image was dropped. r²SCAN+rVV10 at 450 eV on a 2×2 k-mesh shifted off Γ began to relax 14 of their low structures, and went on with 9, of which 6 had the full settings. A potential also chose some of the relaxations' steps, but every structure here ends on DFT's own forces (at most 0.06 eV/Å, or 0.08 in the other relaxed methods).", "definitions": "A cluster is heaped if an atom sits on top of others, or stands over 1.2 Å above one and clearly further from the slab, so an upright one counts. Any other is called flat, and can be tilted, puckered or even three-dimensional. Either may be a saddle. One under which a bond of the slab has parted counts apart, as reacted. Reactions, alloying and defects weren't searched for. But for their difference, the energies are of the lower of flat and heaped, and a positive binding is a gain.", "known_errors": "This method missed our own marks against measurements. In r²SCAN+rVV10, dimers' binding on metals had a median error of 47% (0.09 eV; always guessing the measured median gives 34%), too strong in 6 of 14, with the right sign in 10 of 11 changes over 0.1 eV. Lone atoms' binding, nearly all on metals, had a median error of 26% (0.53 eV; always guessing the measured median gives 15%), too strong in 21 of 26, with the right sign in 48 of 62 changes over 0.1 eV. Whether the flat cluster of six is the lower gave the observed wetting in 50 of 59 pairs, and wrongly said 'wets' in 9 and 'does not wet' in 0, while guessing that metals alone are wetted gets 50. No nitride, silica or passivated face was among these. A search of twice the effort from another seed, on 25 random pairs of this sort, ended over 0.1 eV lower for 8 of 129 structures and as much higher for 1 (by at most 1.2 eV, or 11% of that one's binding against free atoms). It found 6 forms that the first hadn't, and missed 3. With a denser mesh (and a metal one layer thicker) or a wider sheet, the binding per atom of 12 clusters of four against free atoms moved by at most 0.09 eV (2%). Heaped less flat moved by at most 0.11 eV (10% of its mean size), but for one case whose new search missed the lowest heap, by 2.0 eV.", "doubts": ["Some of these results are doubtful; see the notes after them."], "energies_eV": {"heaped less flat, for the whole cluster (positive if flat is lower)": {"r²SCAN+rVV10": -0.41, "RPBE": -0.52, "PBEsol": -0.49}, "binding per atom, against lone adatoms": {"r²SCAN+rVV10": 0.5, "RPBE": 0.39, "PBEsol": 0.52}, "binding of the last atom, against a lone adatom": {"r²SCAN+rVV10": 0.36, "RPBE": 0.39, "PBEsol": 0.46}, "energy per atom over the bulk metal": {"r²SCAN+rVV10": 0.29, "RPBE": 0.29, "PBEsol": 0.41}, "binding per atom, against free atoms": {"r²SCAN+rVV10": 3.85, "RPBE": 2.75, "PBEsol": 3.67}, "binding against two clusters, of 3 and 2 atoms": {"r²SCAN+rVV10": 0.47, "RPBE": 0.46, "PBEsol": 0.62}}, "agreement_on_the_sign": {"heaped less flat, for the whole cluster (positive if flat is lower)": "all 3 methods agree", "binding per atom, against lone adatoms": "all 3 methods agree"}, "structures_in_r²SCAN+rVV10": {"surface_cell_ang": [[11.4, 0.0], [-4.37, 10.52]], "flat": {"shape": "planar", "raised_atoms": 0, "distances_between_neighbours_ang": [2.41, 2.43, 2.59, 2.76, 2.81], "each_atom's_nearest_in_the_slab_ang": ["O 1.94", "O 1.92", "O 1.94", "O 1.95", "O 1.96"], "heights_over_the_clean_slab's_highest_atom_but_H_ang": [0.88, 0.84, 0.88, 0.89, 0.9], "largest_move_of_a_slab_atom_but_H_ang": 0.53, "bader_charge_e": 2.05, "atoms'_Hirshfeld_moments_muB": [0.0, 0.0, 0.0, 0.0, 0.0], "moment_of_the_cell_muB": 0.0, "work_function_eV": 4.84, "binding_within_the_cluster_lifted_off_and_frozen_eV": 6.9, "binding_of_that_frozen_cluster_to_the_slab_eV": 11.92, "distance_to_its_periodic_image_ang": 5.6, "atoms_from_its_middle_ang": ["Cu 1.03 0.45 0.00", "Cu 3.24 -0.89 -0.04", "Cu -1.31 2.01 0.01", "Cu -0.32 -1.54 0.01", "Cu -2.64 -0.03 0.02"], "nearest_slab_atoms_ang": ["O 4.66 0.16 -0.78", "O -0.56 3.61 -0.79", "O 2.06 1.88 -0.81", "O -1.24 -3.07 -0.78", "O -3.86 -1.35 -0.77", "O 2.41 -0.47 -2.25", "Ir -2.23 1.15 -2.10", "Ir 0.42 -0.62 -2.16", "Ir 3.07 -2.37 -2.09", "O -1.57 -0.73 -2.19", "O -0.24 1.27 -2.25", "O 1.08 -2.50 -2.08", "O -4.23 1.05 -1.98", "O -2.89 3.04 -2.08", "Ir 3.47 1.16 -2.07", "O 5.05 -2.25 -1.98", "Ir -2.65 -2.34 -2.04", "Ir 0.83 2.90 -2.06", "Ir -0.01 -4.10 -2.03", "Ir -1.80 4.66 -2.02", "Ir -5.29 -0.60 -2.00"]}, "heaped": {"shape": "three-dimensional", "raised_atoms": 1, "distances_between_neighbours_ang": [2.34, 2.34, 2.35, 2.35, 2.52, 2.52, 2.93, 2.97], "each_atom's_nearest_in_the_slab_ang": ["O 1.91", "O 1.91", "O 3.69", "O 1.91", "O 1.91"], "heights_over_the_clean_slab's_highest_atom_but_H_ang": [0.91, 0.91, 2.22, 0.91, 0.91], "largest_move_of_a_slab_atom_but_H_ang": 0.51, "bader_charge_e": 1.75, "atoms'_Hirshfeld_moments_muB": [0.0, 0.0, 0.0, 0.0, 0.0], "moment_of_the_cell_muB": 0.0, "work_function_eV": 4.8, "binding_within_the_cluster_lifted_off_and_frozen_eV": 8.49, "binding_of_that_frozen_cluster_to_the_slab_eV": 10.74, "distance_to_its_periodic_image_ang": 7.6, "atoms_from_its_middle_ang": ["Cu -1.93 -0.22 -0.26", "Cu 0.54 -1.87 -0.26", "Cu -0.01 -0.01 1.05", "Cu 1.92 0.24 -0.26", "Cu -0.52 1.86 -0.26"], "nearest_slab_atoms_ang": ["O 2.97 1.60 -1.09", "O 0.33 3.36 -1.09", "O -0.33 -3.36 -1.08", "O -2.98 -1.60 -1.08", "Ir -1.33 0.89 -2.41", "Ir 1.33 -0.89 -2.41", "O -0.66 -1.00 -2.44", "O 0.67 1.00 -2.49", "O 1.99 -2.77 -2.34", "O -3.32 0.77 -2.34", "O -1.99 2.78 -2.40", "O 3.33 -0.77 -2.40", "Ir 1.74 2.61 -2.34", "Ir -1.74 -2.61 -2.34", "Ir -4.39 -0.85 -2.33", "Ir 0.90 -4.38 -2.33", "Ir -0.90 4.39 -2.34", "Ir 4.40 0.85 -2.34"]}}, "lone_adatom": {"binding_against_the_free_atom_eV": {"r²SCAN+rVV10": 3.34, "RPBE": 2.37, "PBEsol": 3.15}, "in_r²SCAN+rVV10": {"each_atom's_nearest_in_the_slab_ang": ["O 1.86"], "heights_over_the_clean_slab's_highest_atom_but_H_ang": [0.89], "largest_move_of_a_slab_atom_but_H_ang": 0.54, "bader_charge_e": 0.6, "atoms'_Hirshfeld_moments_muB": [0.3], "moment_of_the_cell_muB": 0.0, "work_function_eV": 5.5}}, "free_atom's_unpaired_electrons": {"r²SCAN+rVV10": 1.0, "RPBE": 1.0, "PBEsol": 1.0}, "bulk_metal_cohesive_energy_eV": {"r²SCAN+rVV10": 4.14, "RPBE": 3.04, "PBEsol": 4.08}, "clean_slab_in_r²SCAN+rVV10": {"work_function_eV": 6.09}, "other_runs": "Those of the lone adatom, the clean slab and the other references are in this pair's record of two atoms, and each smaller cluster's in its own.", "notes_on_the_results": {"doubts": ["Under the lone adatom, a slab atom over 4.5 Å away moved by 0.5 Å, so its energy may include a change of the surface itself.", "Under the heaped cluster of 4, a slab atom over 4.5 Å away moved by 0.5 Å, so its energy may include a change of the surface itself.", "Under the flat cluster, a slab atom over 4.5 Å away moved by 0.5 Å, so its energy may include a change of the surface itself.", "Under the heaped cluster, a slab atom over 4.5 Å away moved by 0.5 Å, so its energy may include a change of the surface itself."]}, "run_times": ["relaxations with a learned potential, and not DFT, 5 runs (113 atoms): 1 to 35 s each on one shared H100.", "search for a cluster's structures on the learned potential PET-MAD-S v1.6.0 (113 atoms): 892 s on 8 vCPUs (AMD EPYC).", "search for a cluster's structures on the learned potential PET-OMat-S v1.0.0 (113 atoms): 798 s on 8 vCPUs (AMD EPYC).", "r²SCAN+rVV10 points of a first look at a cluster, in the DFT code, 7 runs (113 atoms): 101 to 192 s each on 8 vCPUs (AMD EPYC, Intel Xeon).", "r²SCAN+rVV10 points of a first look at a cluster (first steps chosen on PET-OMat-S v1.0.0, corrected to them), in the DFT code, 4 runs (113 atoms): 252 to 278 s each on 8 vCPUs (AMD EPYC 9755, Intel Xeon).", "r²SCAN+rVV10 points of a first look at a cluster (first steps chosen on PET-MAD-S v1.6.0, corrected to them), in the DFT code, 3 runs (113 atoms): 143 to 373 s each on 8 vCPUs (AMD EPYC, AMD EPYC 9755, Intel Xeon).", "r²SCAN+rVV10 points that relax a cluster (first steps chosen on PET-OMat-S v1.0.0, corrected to them), in the DFT code, 3 runs (113 atoms): 268 to 703 s each on 8 vCPUs (AMD EPYC, Intel Xeon).", "r²SCAN+rVV10 points that relax a cluster, in the DFT code, 4 runs (113 atoms): 189 to 417 s each on 8 vCPUs (AMD EPYC).", "r²SCAN+rVV10 points that relax a cluster, with the search for lower states (first steps chosen on PET-MAD-S v1.6.0, corrected to them), in the DFT code, 2 runs (113 atoms): 1,700 to 2,135 s each on 32 vCPUs (Intel Xeon).", "r²SCAN+rVV10 points that relax a cluster, with the search for lower states (first steps chosen on PET-OMat-S v1.0.0, corrected to them), in the DFT code (113 atoms): 3,269 s on 32 vCPUs (AMD EPYC 9755).", "r²SCAN+rVV10 points that relax a cluster, with the search for lower states, in the DFT code, 3 runs (113 atoms): 1,591 to 5,691 s each on 32 vCPUs (AMD EPYC, Intel Xeon).", "RPBE points that relax a cluster, with the search for lower states, in the DFT code (113 atoms): 594 s on 32 vCPUs (Intel Xeon).", "PBEsol points that relax a cluster, with the search for lower states, in the DFT code (113 atoms): 499 s on 32 vCPUs (AMD EPYC).", "r²SCAN+rVV10 single points of a cluster lifted off its slab, with the search for lower states, in the DFT code, 2 runs (5 atoms): 84 to 122 s each on 8 vCPUs (AMD EPYC).", "RPBE points that relax a cluster, with the search for lower states (first steps chosen on PET-OMat-S v1.0.0, corrected to them), in the DFT code (113 atoms): 361 s on 32 vCPUs (AMD EPYC).", "PBEsol points that relax a cluster, with the search for lower states (first steps chosen on PET-OMat-S v1.0.0, corrected to them), in the DFT code (113 atoms): 416 s on 32 vCPUs (AMD EPYC)."]}